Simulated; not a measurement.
{"formula": "Y2Ni7Al12", "space_group": "P-6", "property": "orbital make-up of the electronic states", "method": {"name": "r²SCAN, with Löwdin's projections of the states", "program": "our DFT code", "known_error": "In our tests on 61 crystals, our DFT code and VASP agreed within 0.05 eV on a centre and 1 point on a share nine times in ten, but another choice of orbitals often changes a share by 10 to 60% of itself, and typically moves a centre by 0.1 eV, or by 0.3 for an early metal's d and 0.7 for a metal's p."}, "notes": ["Our DFT code projects the states on free atoms' orbitals, made orthogonal by Löwdin's method, and our own script averages over energy, so counts and shares are approximate.", "A shell's centre is the mean energy of the middle 80% of its filled states, over all its element's atoms, and its marks are the means around their 10% and 90% points. Its count includes its share of the bonds, so a formally empty shell has one too.", "Energies are from the Fermi level, and states are counted down to −12 eV, or −17 for Y 4d and Al 3p. A shell may have gaps between its marks, so its centre is a mean and needn't be a level. Weight in a distant band can pull a mark far out, and the centre too.", "Densities of states are of both spins, and are converged to about 5%, except beside narrow peaks and in dips. Those at the Fermi level are averaged over about 0.1 eV, so beside a steep edge they take in its tail.", "The rest of the states lies in shells that aren't named, such as most elements' outer s, or in no orbital, as between the atoms. Most metals' empty p shells aren't projected on, so their neighbours' counts and shares take in part of that weight.", "The d shell of Y is wide enough to take in part of the neighbours' states, so its weight in the filled states and at the Fermi level can be too high."], "values": {"filled_shells": {"Y 4d": {"electrons_per_atom": 2.2, "centre_eV": -2.46, "lower_mark_eV": -6.0, "upper_mark_eV": -0.4}, "Ni 3d": {"electrons_per_atom": 8.9, "centre_eV": -2.29, "lower_mark_eV": -3.6, "upper_mark_eV": -1.3}, "Al 3p": {"electrons_per_atom": 2.3, "centre_eV": -3.79, "lower_mark_eV": -7.9, "upper_mark_eV": -0.8}}, "states_at_the_fermi_level_per_eV_per_atom": 0.26, "mean_states_per_eV_per_atom_in_ranges_from_the_fermi_level": {"−1.5 to 0 eV": 0.52, "−0.3 to 0 eV": 0.33, "0 to 0.3 eV": 0.26, "0 to 1.5 eV": 0.28}, "shares_at_the_fermi_level_percent": {"Al 3p": 37, "Ni 3d": 35, "Y 4d": 17, "the rest": 11}, "states_at_the_fermi_level_per_eV_per_atom_of_its_element": {"Y 4d": 0.45, "Ni 3d": 0.27, "Al 3p": 0.17}}, "structure": {"cell": {"a": 9.432, "c": 4.015}, "sites": [["Y", "1a", 0, 0, 0], ["Y", "1d", "1/3", "2/3", 0.5], ["Ni", "1e", "2/3", "1/3", 0], ["Ni", "3j", 0.0151, 0.4578, 0], ["Ni", "3k", 0.2496, 0.2427, 0.5], ["Al", "3j", 0.1512, 0.7627, 0], ["Al", "3j", 0.3787, 0.2072, 0], ["Al", "3k", 0.017, 0.2778, 0.5], ["Al", "3k", 0.5474, 0.4161, 0.5]], "relaxed_in": "r²SCAN", "starting_structure": "a guess, made by putting other elements into a known structure and scaling its cell"}, "ground_state": {"method": "r²SCAN", "program": "our DFT code", "energy_above_hull_meV_per_atom": 45, "magnetic_order": "none"}, "notes_on_the_results": {"notes": ["Within 1.5 eV of the Fermi level the density of states, per eV and atom and averaged over about 0.1 eV, is highest (0.85) at the lower end of that range. Within 1.5 eV of the Fermi level it is lowest (0.17) at +1.15 eV."]}, "run_times": {"this_property": ["Our DFT code, r²SCAN single point with density of states (21 atoms, 225 k-points, 1,024-point k-mesh for the density of states): 41 s on 16 vCPUs (AMD EPYC)."]}}